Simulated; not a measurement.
{"material": "amorphous Ge₃₅Si₁₆Se₃₄.₃Te₁₄.₇", "family": "chalcogenide glasses", "design": {"Ge": 35, "As": 0, "Sb": 0, "Si": 16, "Ga": 0, "chalcogens": {"Se": 70, "Te": 30}}, "nominal_atomic_percent": {"Ge": 35, "Si": 16, "Se": 34.3, "Te": 14.7}, "method": "One small cell of this glass, which a learned potential quenched from the melt. r²SCAN-D3 in the DFT code relaxed the atoms without spin, in a cell whose volume the potential had set, and HSE06 was run on the result. A gap lies between a cell's highest filled and lowest empty levels at Γ. The gap without tail states leaves about four orbitals per hundred atoms out of each band. The formation energy is from the elements' crystals, with no correction. The quench is many orders of magnitude faster than any real melt's, and the glass has no hydrogen or pores, so a deposited film may be denser or lighter. This composition may crystallise or unmix when it is really melted. In tests r²SCAN-D3 lowered the potential's resting cells by 20 to 75 meV/atom, so the potential's structures are approximate.", "check_against_measurements": "None of these values has been checked against measurements.", "atoms_in_the_cell": {"Ge": 28, "Se": 27, "Si": 13, "Te": 12}, "shows_crystalline_order": false, "formation_energy_ev_per_atom": -0.079, "r2scan_gap_ev": 0.562, "r2scan_gap_without_tail_states_ev": 1.188, "hse06_gap_ev": 0.797, "hse06_gap_without_tail_states_ev": 1.522, "relaxation": {"converged": true, "steps": 15, "energy_change_ev": -1.743, "largest_force_left_ev_per_angstrom": 0.053}, "structure_from_the_learned_potential": {"cubic_cell_side_angstrom": 13.253, "positions_angstrom": {"Ge": [[11.446, 0.234, 7.462], [10.526, 2.635, 7.031], [13.15, 11.809, 1.493], [3.648, 6.311, 7.536], [3.58, 4.861, 1.611], [9.101, 12.192, 12.936], [11.61, 11.861, 12.649], [10.94, 9.887, 5.766], [2.084, 8.205, 2.446], [5.663, 12.364, 1.878], [0.119, 1.728, 11.979], [3.356, 11.36, 3.159], [8.012, 13.05, 5.02], [0.358, 6.327, 8.756], [9.123, 8.512, 4.742], [10.388, 6.202, 1.399], [0.691, 12.568, 7.684], [3.244, 12.907, 8.704], [4.508, 7.19, 0.861], [7.682, 10.134, 0.055], [7.169, 5.187, 11.183], [6.498, 2.551, 7.677], [1.21, 0.62, 0.783], [6.041, 0.3, 8.841], [9.689, 12.39, 8.961], [7.491, 4.673, 8.683], [11.252, 4.664, 5.533], [8.707, 4.639, 2.733]], "Se": [[5.802, 7.231, 11.612], [2.004, 10.52, 1.181], [1.863, 5.296, 3.342], [6.332, 3.381, 12.533], [1.458, 6.427, 6.638], [7.154, 9.839, 4.125], [6.562, 6.815, 2.114], [4.348, 8.536, 8.074], [1.969, 4.335, 13.135], [10.681, 3.159, 3.462], [3.972, 4.919, 9.483], [3.354, 9.187, 4.536], [0.623, 1.846, 2.749], [12.729, 6.928, 0.826], [3.161, 11.126, 10.421], [5.549, 11.054, 13.04], [4.795, 1.862, 4.276], [11.319, 2.515, 13.161], [4.976, 5.477, 5.709], [12.469, 13.039, 10.732], [3.053, 1.492, 10.373], [11.313, 9.637, 11.711], [8.249, 9.032, 9.61], [8.28, 2.188, 5.98], [9.888, 8.504, 2.273], [2.6, 2.614, 6.77], [11.393, 7.055, 8.13]], "Si": [[1.376, 10.006, 5.476], [0.739, 10.103, 7.749], [10.289, 10.145, 9.727], [7.586, 8.872, 2.115], [4.728, 3.243, 6.136], [12.322, 3.213, 1.806], [0.495, 5.035, 1.491], [4.907, 2.852, 2.212], [11.746, 9.335, 7.993], [7.141, 3.015, 1.407], [7.874, 8.293, 11.746], [2.543, 3.213, 8.974], [2.487, 9.356, 9.149]], "Te": [[9.824, 3.661, 9.323], [8.218, 0.322, 10.827], [8.189, 0.64, 1.679], [1.429, 7.697, 10.715], [12.825, 8.92, 4.15], [9.47, 6.308, 12.092], [8.791, 5.857, 5.304], [3.977, 0.977, 0.723], [0.118, 3.778, 9.426], [1.46, 12.479, 4.99], [10.764, 12.489, 5.045], [7.507, 11.77, 7.437]]}}, "structure_relaxed_by_dft": {"cubic_cell_side_angstrom": 13.253, "positions_angstrom": {"Ge": [[11.534, 0.342, 7.413], [10.52, 2.75, 6.951], [0.095, 11.489, 1.709], [3.778, 6.413, 7.473], [3.502, 4.846, 1.896], [9.112, 12.2, 12.995], [11.716, 11.723, 12.793], [11.21, 9.845, 5.663], [2.282, 8.154, 2.412], [5.342, 12.125, 1.382], [0.062, 1.82, 12.013], [3.226, 11.43, 2.855], [7.982, 13.075, 5.199], [0.475, 6.418, 8.818], [9.358, 8.526, 4.655], [10.22, 6.173, 1.319], [0.8, 12.663, 7.754], [3.318, 13.066, 8.644], [4.194, 7.093, 0.894], [7.649, 10.122, 13.182], [7.25, 5.123, 11.161], [6.55, 2.556, 7.914], [0.918, 0.478, 0.857], [6.099, 0.29, 9.178], [9.898, 12.497, 9.035], [7.572, 4.798, 8.649], [11.388, 4.65, 5.309], [8.497, 4.764, 2.737]], "Se": [[5.962, 7.193, 11.373], [2.162, 10.243, 0.855], [1.693, 4.936, 3.561], [6.102, 3.399, 12.49], [1.55, 6.595, 6.707], [7.372, 9.851, 4.171], [6.429, 6.953, 2.099], [4.459, 8.632, 8.032], [1.91, 4.347, 0.09], [10.373, 3.121, 3.451], [4.129, 4.961, 9.379], [3.433, 9.289, 4.387], [0.03, 1.437, 2.857], [12.567, 6.733, 1.022], [3.035, 11.241, 10.341], [5.508, 10.936, 12.549], [4.991, 1.811, 4.424], [11.129, 2.627, 13.128], [5.018, 5.451, 5.654], [12.377, 13.032, 10.891], [3.139, 1.614, 10.368], [11.224, 9.581, 11.724], [8.38, 9.038, 9.467], [8.223, 2.252, 6.055], [9.853, 8.529, 2.177], [2.549, 2.786, 6.784], [11.495, 7.08, 8.296]], "Si": [[1.408, 10.065, 5.39], [0.788, 10.163, 7.675], [10.391, 10.193, 9.671], [7.531, 8.914, 2.05], [4.77, 3.209, 6.276], [12.072, 3.064, 1.859], [0.359, 4.809, 1.714], [4.824, 2.768, 2.307], [11.831, 9.339, 7.977], [6.994, 2.938, 1.302], [7.928, 8.293, 11.585], [2.568, 3.321, 9.003], [2.513, 9.423, 9.094]], "Te": [[9.933, 3.656, 9.297], [8.532, 0.543, 10.888], [7.745, 0.343, 1.637], [1.596, 7.765, 10.74], [12.999, 8.775, 3.962], [9.605, 6.364, 11.954], [8.969, 6.04, 5.51], [3.732, 1.005, 0.721], [0.186, 3.957, 9.603], [1.486, 12.573, 5.144], [10.706, 12.43, 5.094], [7.633, 11.901, 7.603]]}}, "run_times": ["a learned potential's quench at 0.5 K/ps in LAMMPS, 4 melts to a run, 4 runs (399 to 400 atoms): 5,292 to 5,705 s each on 4 vCPUs (AMD EPYC).", "a learned potential's quench of 6 small cells in LAMMPS (81 atoms): 304 s on 4 vCPUs (Intel Xeon).", "r²SCAN-D3 relaxation, 6 runs (80 to 82 atoms): 85 to 178 s each on 16 vCPUs (AMD EPYC, Intel Xeon).", "r²SCAN-D3 single point, 6 runs (80 to 82 atoms): 9 to 22 s each on 16 vCPUs (AMD EPYC, Intel Xeon).", "HSE06 single point, 6 runs (80 to 82 atoms): 27 to 56 s each on 16 vCPUs (AMD EPYC, Intel Xeon)."]}